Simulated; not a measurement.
{"material": "Pnnm In₄Se₃(100) on I4/m Ga₂Te₅(101)", "family": "junctions of semiconductors and insulators", "design": {"substrate": "Ga2Te5", "film": "In4Se3", "fit": 1}, "method": "One abrupt interface between two stoichiometric slabs in vacuum, at 0 K, with the film strained to the substrate. Indices are on the axes of each space group's standard setting. Each crystal was relaxed beforehand in r²SCAN+rVV10 in VASP. The learned potential PET-MAD ranked its faces and endings, and with D3 chose the arrangement, and but for magnetic metals and some other magnets set the film's thinning and inner displacements and each slab's far face, which DFT holds as they are. r²SCAN+rVV10 in our DFT code (PAW, 480 eV, dipole correction) relaxed up to 6 Å on each side of the interface, and the same atoms of each slab alone, for up to three pairs of endings. The values are those of the pair with the highest work of separation less the cost of its two cuts, which is the potential's less what the bare slabs gain in DFT. Band edges are those of the unstrained bulk crystals in HSE06, plus any spin–orbit shift from r²SCAN in VASP, lined up by the atoms' potentials in each slab's middle, and followed to the interface along any field there.", "check_against_measurements": {"summary": "The valence offsets were compared with published measurements on 103 pairs, whatever face was measured, and the conduction offsets on 40, many of them derived from measured gaps. They were 0.91 and 0.93 eV off (root mean square). Half of the valence offsets were within 0.38 eV, but 19 missed by over 1 eV, and the worst by 3.9 eV. Sorted afterwards, those with a face that is said to be made neutral by a partly filled plane, or with a warning of a field, did no better than predicting no change, and those with a gap of over 6 eV were about 1.2 eV off. The work and the dipole are unchecked. About a fifth of the library was added after this comparison: most of its magnets, ordered alloys and semimetals, every crystal of over 24 atoms, and those with Pr, Nd or a noble gas.", "properties": {"valence offset": {"bar": "missed, with a mean error in a change of 0.92 eV, against a bar of 0.35 and 1.76 for predicting no change", "least_change_taken_as_resolved": "0.95 eV"}, "conduction offset": {"bar": "missed, with a mean error in a change of 0.70 eV, against a bar of 0.35 and 1.42 for predicting no change", "least_change_taken_as_resolved": "0.95 eV"}}}, "warnings": ["Only those faces of In₄Se₃ that have small cells were tried, so it may have one of lower energy.", "Nothing tests how far the two crystals would react in time, or whether this interface could be grown. Other faces, endings or oxygen contents can give very different values."], "substrate": {"formula": "Ga2Te5", "space_group": "I4/m", "lattice_lengths_A": [8.016, 8.016, 6.861], "face": "(101)", "cells_in_the_ending": 1, "outer_planes_before_relaxing": "Te, Ga at 0.4 Å, Te at 0.8 Å, Te at 1.7 Å", "on_the_relaxed_bare_face": "each element's outermost atom lies at a depth of 0.0 Å for Te and 1.4 Å for Ga", "hse06_gap_eV": 1.5, "r2scan_rvv10_gap_without_spin_orbit_coupling_eV": 1.18, "spin_orbit_coupling_included": true, "bare_ionisation_energy_eV": 5.44, "bare_electron_affinity_eV": 3.95}, "film": {"formula": "In4Se3", "space_group": "Pnnm", "lattice_lengths_A": [12.372, 15.444, 4.085], "face": "(100)", "cells_in_the_ending": 1, "outer_planes_before_relaxing": "In₂Se₃, In at 0.7 Å, In at 1.7 Å, In at 2.3 Å", "on_the_relaxed_bare_face": "each element's outermost atom lies at a depth of 0.0 Å for Se and 1.1 Å for In", "note": "The lattice lengths are the unstrained crystal's, and the bare levels the strained film's.", "hse06_gap_eV": 0.62, "r2scan_rvv10_gap_without_spin_orbit_coupling_eV": 0.45, "spin_orbit_coupling_included": true, "bare_ionisation_energy_eV": 5.56, "bare_electron_affinity_eV": 4.94}, "fit": "2 cells of In₄Se₃(100) on 3 of Ga₂Te₅(101), with [001] along [010], in 126.9 Å² and 217 atoms; the film is strained by +2.5% and −1.9% in the plane and −0.2% along its normal", "values": {"valence_offset_eV": 0.18, "conduction_offset_eV": -0.69, "work_of_separation_J_per_m2": 0.66, "shortest_distance_across_A": 2.46, "interface_dipole_eV": 0.3, "alignment": "straddling (type I), with the lower conduction edge in In₄Se₃ and the higher valence edge in In₄Se₃"}, "standard_errors": {}, "definitions": {"valence_offset_eV": "The film's valence edge less the substrate's.", "conduction_offset_eV": "The film's conduction edge less the substrate's.", "work_of_separation_J_per_m2": "The energy to part the interface into two relaxed slabs, with the film still strained.", "shortest_distance_across_A": "The shortest distance between an atom of the substrate and one of the film.", "interface_dipole_eV": "How far joining raises the film's levels against the substrate's, from where a common vacuum level puts them."}, "search": ["the learned potential PET-MAD, with D3's dispersion, relaxed 96 placings of 3 pairs of endings, and has a work of separation of 0.69 J/m² for this one", "Ga₂Te₅ ends, before relaxing and in one cell of its face, in Te, Ga at 0.4 Å, Te at 0.8 Å, Te at 1.7 Å", "In₄Se₃ ends, before relaxing and in one cell of its face, in In₂Se₃, In at 0.7 Å, In at 1.7 Å, In at 2.3 Å"], "other_endings": ["in the same DFT with In₄Se₃ ending in In, In at 1.0 Å, In₂Se₃ at 1.5 Å, which ranks 0.15 J/m² behind: valence offset +0.27 eV, conduction offset −0.60 eV, dipole −0.53 eV and work of separation 0.49 J/m², with a bare ionisation energy of 4.64 eV for In₄Se₃ and Se–Ga nearest across (its joined cell's furthest atom, of In, moved 1.31 Å; less sure, for a rearranged joined cell)", "in the same DFT with In₄Se₃ ending in In, In at 1.6 Å, In₂Se₃ at 2.2 Å, which ranks 0.28 J/m² behind: valence offset +0.25 eV, conduction offset −0.63 eV, dipole −0.60 eV and work of separation 0.41 J/m², with a bare ionisation energy of 4.60 eV for In₄Se₃ and In–Ga nearest across (its joined cell's furthest atom, of In, moved 1.91 Å; less sure, for a rearranged joined cell, a rearranged bare slab and the start of a reaction or of mixing)"], "bonding": "shortest distance across 2.46 Å (Se–Ga, the film's atom first); contacts within 1.17 times their covalent radii and 0.7 Å of both atoms' shortest: Se–Ga 2.4 per nm² at 2.46–2.48 Å, In–Te 3.9 per nm² at 2.81–3.22 Å", "structure": {"cell_A": [[-4.849, 6.383, 0.0], [-10.178, -12.766, 0.0], [0.0, 0.0, 64.0]], "symbols": "Te Ga Te Te Te Ga Te Te Ga Te Te Te Ga Te Te Ga Te Te Te Ga Te Te Ga Te Te Te Ga Te Te Ga Te Te Te Ga Te Te Ga Te Te Te Ga Te Te Ga Te Te Te Ga Te Te Ga Te Te Te Ga Te Te Ga Te Te Te Ga Te Te Ga Te Te Te Ga Te Te Ga Te Te Te Ga Te Te Ga Te Te Te Ga Te Te Ga Te Te Te Ga Te Te Ga Te Te Te Ga Te Te Ga Te Te Te Ga Te In Se Se In Se In In In In Se In Se Se In In Se Se In Se In In In In Se In Se Se In In Se Se In Se In In In In Se In Se Se In In Se Se In Se In In In In Se In Se Se In In Se Se In Se In In In In Se In Se Se In In Se Se In Se In In In In Se In Se Se In In Se Se In Se In In In In Se In Se Se In In Se Se In Se In In In In Se In Se Se In", "substrate_atoms": 105, "positions_from_the_learned_potential_A": [[-4.95, -1.9, 7.25], [-6.09, -3.63, 8.69], [-6.7, 1.8, 8.25], [-2.77, -1.82, 9.05], [-5.07, -5.43, 10.28], [-7.69, -5.76, 10.5], [-6.72, -1.83, 10.92], [-6.87, 1.68, 12.75], [-1.06, -0.8, 13.16], [-3.67, -1.07, 13.5], [-6.15, -4.67, 14.47], [-6.85, -1.88, 15.43], [-2.83, -2.15, 15.77], [-8.5, 1.75, 16.19], [-3.79, -1.02, 17.96], [-4.61, -3.5, 18.38], [-7.22, -3.77, 18.71], [-1.3, -0.98, 19.68], [-3.77, -4.58, 20.64], [-6.39, -4.85, 20.98], [-5.42, -0.95, 21.4], [-7.35, -3.72, 23.17], [-8.16, -6.2, 23.59], [-2.37, -0.09, 23.93], [-4.85, -3.68, 24.89], [-5.55, -0.9, 25.86], [-1.54, -1.17, 26.19], [-7.2, 2.73, 26.61], [-2.53, 0.01, 28.31], [-3.35, -2.43, 28.74], [-5.94, -2.82, 29.14], [-8.3, -6.4, 30.12], [-7.27, 2.77, 31.02], [-5.09, -3.94, 31.38], [-5.85, -6.4, 31.66], [-13.35, -8.28, 7.25], [-4.32, 2.76, 8.69], [-10.26, -10.97, 8.25], [-11.17, -8.2, 9.05], [-3.3, 0.95, 10.28], [-5.91, 0.62, 10.5], [-4.94, 4.56, 10.92], [-10.42, -11.08, 12.75], [-9.46, -7.19, 13.16], [-12.07, -7.46, 13.5], [-4.37, 1.71, 14.47], [-5.07, 4.5, 15.43], [-11.23, -8.54, 15.77], [-1.87, 1.75, 16.19], [-12.2, -7.4, 17.96], [-2.83, 2.88, 18.38], [-5.44, 2.61, 18.71], [-9.7, -7.37, 19.68], [-2.0, 1.8, 20.64], [-4.61, 1.53, 20.98], [-13.83, -7.34, 21.4], [-5.57, 2.67, 23.17], [-6.39, 0.18, 23.59], [-10.77, -6.47, 23.93], [-3.07, 2.7, 24.89], [-13.95, -7.28, 25.86], [-9.94, -7.55, 26.19], [-10.75, -10.03, 26.61], [-10.89, -6.38, 28.33], [-11.73, -8.81, 28.76], [-4.14, 3.61, 29.2], [-6.59, -0.06, 29.99], [-10.83, -9.97, 31.05], [-3.3, 2.53, 31.47], [-4.01, 0.0, 31.53], [-6.73, -8.28, 7.25], [-12.72, -3.63, 8.69], [-8.48, -4.59, 8.25], [-9.39, -1.82, 9.05], [-11.7, -5.43, 10.28], [-14.31, -5.76, 10.5], [-8.49, -8.21, 10.92], [-8.64, -4.7, 12.75], [-7.68, -0.8, 13.16], [-10.29, -1.07, 13.5], [-12.77, -4.67, 14.47], [-8.62, -8.26, 15.43], [-9.46, -2.15, 15.77], [-10.27, -4.64, 16.19], [-10.42, -1.02, 17.96], [-11.23, -3.5, 18.38], [-9.0, -10.16, 18.71], [-7.92, -0.98, 19.68], [-10.4, -4.58, 20.64], [-13.01, -4.85, 20.98], [-7.2, -7.34, 21.4], [-9.12, -10.1, 23.17], [-14.79, -6.2, 23.59], [-9.0, -0.09, 23.93], [-11.47, -3.68, 24.89], [-7.33, -7.28, 25.86], [-8.16, -1.17, 26.19], [-8.98, -3.65, 26.61], [-9.16, -0.04, 28.35], [-9.93, -2.52, 28.83], [-7.68, -9.19, 29.32], [-14.98, -6.37, 30.03], [-9.04, -3.59, 31.11], [-11.66, -3.87, 31.62], [-12.45, -6.37, 31.54], [-8.41, -10.38, 55.62], [-6.42, -6.29, 56.22], [-10.54, -9.51, 56.75], [-8.74, -0.51, 55.61], [-6.92, 3.34, 56.24], [-3.22, 2.79, 55.52], [-6.53, 1.13, 54.89], [-11.0, -2.82, 54.4], [-9.2, -11.11, 52.81], [-8.77, -8.25, 52.55], [-9.65, -1.23, 52.5], [-5.24, 4.59, 52.46], [-4.64, -5.0, 52.37], [-5.49, 1.89, 52.39], [-8.14, -7.66, 50.11], [-9.69, -11.34, 50.06], [-10.35, -1.79, 50.0], [-4.5, 5.18, 49.92], [-6.24, 1.34, 49.87], [-4.56, -4.9, 49.45], [-6.38, 3.73, 48.47], [-9.41, -8.64, 47.82], [-6.41, -6.37, 46.84], [-11.98, -3.04, 46.41], [-11.3, -10.08, 46.36], [-7.86, 0.09, 46.29], [-3.69, 3.26, 46.24], [-7.65, 2.76, 46.17], [-12.74, -3.62, 43.94], [-6.35, -6.32, 43.89], [-10.53, -9.49, 43.82], [-8.63, -0.5, 43.75], [-6.9, 3.35, 43.7], [-3.74, 3.19, 43.28], [-6.76, 0.94, 42.29], [-11.47, -2.64, 41.65], [-9.64, -11.29, 40.67], [-8.9, -8.24, 40.24], [-9.58, -1.21, 40.19], [-5.26, 4.59, 40.12], [-4.58, -4.96, 40.05], [-5.48, 1.91, 40.0], [-8.16, -7.69, 37.72], [-9.67, -11.33, 37.74], [-10.33, -1.76, 37.64], [-4.43, 5.21, 37.6], [-6.27, 1.34, 37.55], [-4.57, -5.01, 37.1], [-6.35, 3.81, 36.17], [-9.34, -8.42, 35.24], [-6.59, -6.04, 34.6], [-11.93, -2.99, 33.92], [-11.25, -10.14, 34.12], [-7.91, 0.11, 33.93], [-3.69, 3.3, 33.79], [-7.72, 2.72, 33.99], [-10.83, -7.19, 55.62], [-8.84, -3.1, 56.22], [-12.97, -6.32, 56.75], [-6.31, -3.7, 55.61], [-4.5, 0.15, 56.24], [-0.79, -0.4, 55.52], [-4.11, -2.06, 54.89], [-8.58, -6.01, 54.4], [-11.63, -7.92, 52.81], [-11.2, -5.05, 52.55], [-7.22, -4.42, 52.5], [-2.81, 1.4, 52.46], [-7.06, -1.81, 52.37], [-3.06, -1.3, 52.39], [-10.57, -4.47, 50.11], [-12.11, -8.15, 50.06], [-7.92, -4.98, 50.0], [-2.08, 1.99, 49.92], [-3.81, -1.86, 49.87], [-6.98, -1.71, 49.45], [-3.95, 0.54, 48.47], [-11.84, -5.45, 47.82], [-8.83, -3.18, 46.84], [-9.56, -6.23, 46.41], [-13.72, -6.88, 46.36], [-5.44, -3.11, 46.29], [-1.27, 0.07, 46.24], [-5.22, -0.44, 46.17], [-10.31, -6.82, 43.94], [-8.78, -3.13, 43.89], [-12.96, -6.3, 43.82], [-6.21, -3.69, 43.75], [-4.47, 0.16, 43.7], [-1.31, -0.0, 43.28], [-4.33, -2.25, 42.29], [-9.04, -5.84, 41.65], [-12.06, -8.1, 40.67], [-11.32, -5.05, 40.24], [-7.16, -4.4, 40.19], [-2.83, 1.4, 40.12], [-7.01, -1.77, 40.05], [-3.05, -1.28, 40.0], [-10.57, -4.46, 37.76], [-12.06, -8.15, 37.7], [-7.94, -4.99, 37.68], [-2.06, 1.99, 37.59], [-3.79, -1.86, 37.54], [-6.93, -1.73, 37.16], [-3.95, 0.54, 36.18], [-11.69, -5.37, 35.39], [-8.78, -2.83, 34.41], [-9.52, -6.12, 33.98], [-13.72, -6.77, 34.07], [-5.5, -3.05, 33.66], [-1.26, 0.05, 34.05], [-5.35, -0.34, 33.97]], "relaxed_positions_A": [[-4.95, -1.9, 7.25], [-6.09, -3.63, 8.69], [-6.7, 1.8, 8.25], [-2.77, -1.82, 9.05], [-5.07, -5.43, 10.28], [-7.69, -5.76, 10.5], [-6.72, -1.83, 10.92], [-6.87, 1.68, 12.75], [-1.06, -0.8, 13.16], [-3.67, -1.07, 13.5], [-6.15, -4.67, 14.47], [-6.85, -1.88, 15.43], [-2.83, -2.15, 15.77], [-8.5, 1.75, 16.19], [-3.79, -1.02, 17.96], [-4.61, -3.5, 18.38], [-7.22, -3.77, 18.71], [-1.3, -0.98, 19.68], [-3.77, -4.58, 20.64], [-6.39, -4.85, 20.98], [-5.42, -0.95, 21.4], [-7.35, -3.72, 23.17], [-8.16, -6.2, 23.59], [-2.37, -0.09, 23.93], [-4.85, -3.68, 24.89], [-5.55, -0.9, 25.86], [-1.54, -1.17, 26.19], [-7.2, 2.73, 26.61], [-2.54, 0.01, 28.3], [-3.32, -2.44, 28.75], [-5.92, -2.82, 29.12], [-8.31, -6.39, 30.12], [-7.3, 2.74, 31.02], [-5.11, -3.96, 31.37], [-5.88, -6.41, 31.68], [-13.35, -8.28, 7.25], [-4.32, 2.76, 8.69], [-10.26, -10.97, 8.25], [-11.17, -8.2, 9.05], [-3.3, 0.95, 10.28], [-5.91, 0.62, 10.5], [-4.94, 4.56, 10.92], [-10.42, -11.08, 12.75], [-9.46, -7.19, 13.16], [-12.07, -7.46, 13.5], [-4.37, 1.71, 14.47], [-5.07, 4.5, 15.43], [-11.23, -8.54, 15.77], [-1.87, 1.75, 16.19], [-12.2, -7.4, 17.96], [-2.83, 2.88, 18.38], [-5.44, 2.61, 18.71], [-9.7, -7.37, 19.68], [-2.0, 1.8, 20.64], [-4.61, 1.53, 20.98], [-13.83, -7.34, 21.4], [-5.57, 2.67, 23.17], [-6.39, 0.18, 23.59], [-10.77, -6.47, 23.93], [-3.07, 2.7, 24.89], [-13.95, -7.28, 25.86], [-9.94, -7.55, 26.19], [-10.75, -10.03, 26.61], [-10.92, -6.38, 28.31], [-11.71, -8.82, 28.77], [-4.13, 3.59, 29.2], [-6.58, -0.06, 29.98], [-10.84, -9.99, 31.05], [-3.3, 2.52, 31.47], [-4.03, -0.0, 31.53], [-6.73, -8.28, 7.25], [-12.72, -3.63, 8.69], [-8.48, -4.59, 8.25], [-9.39, -1.82, 9.05], [-11.7, -5.43, 10.28], [-14.31, -5.76, 10.5], [-8.49, -8.21, 10.92], [-8.64, -4.7, 12.75], [-7.68, -0.8, 13.16], [-10.29, -1.07, 13.5], [-12.77, -4.67, 14.47], [-8.62, -8.26, 15.43], [-9.46, -2.15, 15.77], [-10.27, -4.64, 16.19], [-10.42, -1.02, 17.96], [-11.23, -3.5, 18.38], [-9.0, -10.16, 18.71], [-7.92, -0.98, 19.68], [-10.4, -4.58, 20.64], [-13.01, -4.85, 20.98], [-7.2, -7.34, 21.4], [-9.12, -10.1, 23.17], [-14.79, -6.2, 23.59], [-9.0, -0.09, 23.93], [-11.47, -3.68, 24.89], [-7.33, -7.28, 25.86], [-8.16, -1.17, 26.19], [-8.98, -3.65, 26.61], [-9.16, -0.05, 28.36], [-9.92, -2.52, 28.84], [-7.67, -9.19, 29.29], [-14.97, -6.37, 30.03], [-9.07, -3.6, 31.12], [-11.69, -3.89, 31.6], [-12.46, -6.39, 31.55], [-8.4, -10.36, 55.64], [-6.41, -6.27, 56.24], [-10.53, -9.49, 56.77], [-8.72, -0.49, 55.63], [-6.91, 3.37, 56.26], [-3.2, 2.81, 55.54], [-6.52, 1.15, 54.91], [-10.99, -2.8, 54.42], [-9.19, -11.09, 52.83], [-8.76, -8.22, 52.57], [-9.63, -1.21, 52.52], [-5.22, 4.61, 52.48], [-4.62, -4.98, 52.39], [-5.47, 1.91, 52.41], [-8.13, -7.64, 50.13], [-9.67, -11.32, 50.08], [-10.34, -1.77, 50.02], [-4.49, 5.2, 49.94], [-6.22, 1.36, 49.89], [-4.54, -4.88, 49.47], [-6.36, 3.75, 48.49], [-9.4, -8.62, 47.84], [-6.39, -6.35, 46.86], [-11.97, -3.02, 46.43], [-11.28, -10.05, 46.38], [-7.85, 0.11, 46.31], [-3.68, 3.28, 46.26], [-7.63, 2.78, 46.19], [-12.72, -3.6, 43.96], [-6.34, -6.3, 43.91], [-10.52, -9.47, 43.84], [-8.62, -0.48, 43.77], [-6.88, 3.37, 43.72], [-3.73, 3.21, 43.3], [-6.74, 0.96, 42.31], [-11.45, -2.62, 41.67], [-9.62, -11.27, 40.69], [-8.88, -8.22, 40.26], [-9.57, -1.19, 40.21], [-5.25, 4.61, 40.14], [-4.57, -4.94, 40.07], [-5.46, 1.93, 40.02], [-8.15, -7.68, 37.73], [-9.68, -11.32, 37.74], [-10.32, -1.75, 37.66], [-4.41, 5.22, 37.63], [-6.27, 1.36, 37.58], [-4.57, -4.95, 37.13], [-6.34, 3.84, 36.19], [-9.33, -8.4, 35.24], [-6.63, -6.07, 34.66], [-11.94, -2.99, 33.88], [-11.28, -10.15, 34.24], [-7.91, 0.09, 33.88], [-3.69, 3.3, 33.77], [-7.78, 2.69, 34.08], [-10.82, -7.16, 55.64], [-8.83, -3.08, 56.24], [-12.95, -6.3, 56.77], [-6.3, -3.68, 55.63], [-4.49, 0.17, 56.26], [-0.78, -0.38, 55.54], [-4.09, -2.04, 54.91], [-8.56, -5.99, 54.42], [-11.61, -7.9, 52.83], [-11.18, -5.03, 52.57], [-7.21, -4.4, 52.52], [-2.8, 1.42, 52.48], [-7.05, -1.78, 52.39], [-3.05, -1.28, 52.41], [-10.55, -4.45, 50.13], [-12.1, -8.13, 50.08], [-7.91, -4.96, 50.02], [-2.06, 2.01, 49.94], [-3.8, -1.83, 49.89], [-6.97, -1.69, 49.47], [-3.94, 0.56, 48.49], [-11.83, -5.43, 47.84], [-8.82, -3.16, 46.86], [-9.54, -6.21, 46.43], [-13.71, -6.86, 46.38], [-5.43, -3.08, 46.31], [-1.25, 0.09, 46.26], [-5.21, -0.41, 46.19], [-10.3, -6.8, 43.96], [-8.76, -3.1, 43.91], [-12.94, -6.27, 43.84], [-6.19, -3.67, 43.77], [-4.46, 0.18, 43.72], [-1.3, 0.02, 43.3], [-4.32, -2.23, 42.31], [-9.03, -5.81, 41.67], [-12.05, -8.07, 40.69], [-11.31, -5.02, 40.26], [-7.14, -4.38, 40.21], [-2.82, 1.42, 40.14], [-7.0, -1.75, 40.07], [-3.04, -1.26, 40.02], [-10.58, -4.44, 37.78], [-12.04, -8.13, 37.72], [-7.95, -4.98, 37.7], [-2.06, 2.01, 37.62], [-3.77, -1.83, 37.56], [-6.89, -1.71, 37.18], [-3.97, 0.57, 36.21], [-11.68, -5.35, 35.39], [-8.83, -2.81, 34.51], [-9.55, -6.12, 33.93], [-13.72, -6.75, 34.1], [-5.51, -3.05, 33.63], [-1.26, 0.04, 34.0], [-5.35, -0.34, 33.99]], "largest_force_eV_per_A": 0.062}, "run_times": ["structure search with the learned potential PET-MAD and D3 (217 atoms): 659 s on 16 vCPUs (AMD EPYC).", "r²SCAN+rVV10 potentials and edges of a bulk crystal in our DFT code, 2 runs (7 to 28 atoms): 7 to 11 s each on 16 vCPUs (AMD EPYC, Intel Xeon).", "HSE06 band edges of a bulk crystal in our DFT code (7 atoms): 8 s on 16 vCPUs (AMD EPYC).", "HSE06 band edges of a bulk crystal in our DFT code (28 atoms): 13 s on 60 vCPUs (AMD EPYC).", "r²SCAN+rVV10 relaxation of a slab in our DFT code, 7 runs (105 to 217 atoms): 154 to 1,430 s each on 16 vCPUs (Intel Xeon).", "r²SCAN+rVV10 single point of a slab in our DFT code, 3 runs (217 atoms): 332 to 492 s each on 60 vCPUs (Intel Xeon).", "r²SCAN+rVV10 single point of a slab in our DFT code, 4 runs (105 to 112 atoms): 187 to 248 s each on 16 vCPUs (Intel Xeon)."]}